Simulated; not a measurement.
{"material": "P6₃/m Si₃N₄(10-10) on F-43m AlAs(110)", "family": "junctions of semiconductors and insulators", "design": {"substrate": "AlAs", "film": "Si3N4", "fit": 1}, "method": "One abrupt interface between two stoichiometric slabs in vacuum, at 0 K, with the film strained to the substrate. Indices are on the axes of each space group's standard setting. Each crystal was relaxed beforehand in r²SCAN+rVV10 in VASP. The learned potential PET-MAD ranked its faces and endings, and with D3 chose the arrangement, and but for magnetic metals and some other magnets set the film's thinning and inner displacements and each slab's far face, which DFT holds as they are. r²SCAN+rVV10 in our DFT code (PAW, 480 eV, dipole correction) relaxed up to 6 Å on each side of the interface, and the same atoms of each slab alone, for up to three pairs of endings. The values are those of the pair with the highest work of separation less the cost of its two cuts, which is the potential's less what the bare slabs gain in DFT. Band edges are those of the unstrained bulk crystals in HSE06, plus any spin–orbit shift from r²SCAN in VASP, lined up by the atoms' potentials in each slab's middle, and followed to the interface along any field there.", "check_against_measurements": {"summary": "The valence offsets were compared with published measurements on 103 pairs, whatever face was measured, and the conduction offsets on 40, many of them derived from measured gaps. They were 0.91 and 0.93 eV off (root mean square). Half of the valence offsets were within 0.38 eV, but 19 missed by over 1 eV, and the worst by 3.9 eV. Sorted afterwards, those with a face that is said to be made neutral by a partly filled plane, or with a warning of a field, did no better than predicting no change, and those with a gap of over 6 eV were about 1.2 eV off. The work and the dipole are unchecked. About a fifth of the library was added after this comparison: most of its magnets, ordered alloys and semimetals, every crystal of over 24 atoms, and those with Pr, Nd or a noble gas.", "properties": {"valence offset": {"bar": "missed, with a mean error in a change of 0.92 eV, against a bar of 0.35 and 1.76 for predicting no change", "least_change_taken_as_resolved": "0.95 eV"}, "conduction offset": {"bar": "missed, with a mean error in a change of 0.70 eV, against a bar of 0.35 and 1.42 for predicting no change", "least_change_taken_as_resolved": "0.95 eV"}}}, "known_limit": "Our DFT code often warns that a k-mesh, which is shifted off Γ, lacks the crystal's symmetry. For 107 bulk crystals with that warning, the HSE06 gaps were within 0.1 eV of VASP's. Its effect on the slabs is untested.", "warnings": ["Nothing tests how far the two crystals would react in time, or whether this interface could be grown. Other faces, endings or oxygen contents can give very different values."], "caution": "Some of these results are doubtful; see the notes after them.", "substrate": {"formula": "AlAs", "space_group": "F-43m", "lattice_lengths_A": [5.667, 5.667, 5.667], "face": "(110)", "cells_in_the_ending": 1, "outer_planes_before_relaxing": "AlAs, AlAs at 2.0 Å", "on_the_relaxed_bare_face": "each element's outermost atom lies at a depth of 0.0 Å for As and 0.7 Å for Al", "hse06_gap_eV": 1.98, "r2scan_rvv10_gap_without_spin_orbit_coupling_eV": 1.76, "spin_orbit_coupling_included": true, "bare_ionisation_energy_eV": 5.74, "bare_electron_affinity_eV": 3.76}, "film": {"formula": "Si3N4", "space_group": "P6_3/m", "lattice_lengths_A": [7.597, 7.597, 2.903], "face": "(10-10)", "cells_in_the_ending": 1, "outer_planes_before_relaxing": "Si, N₃ at 0.6 Å, Si at 1.1 Å, Si at 1.5 Å", "on_the_relaxed_bare_face": "each element's outermost atom lies at a depth of 0.0 Å for N and 0.5 Å for Si", "note": "The lattice lengths are the unstrained crystal's, and the bare levels the strained film's.", "hse06_gap_eV": 5.79, "r2scan_rvv10_gap_without_spin_orbit_coupling_eV": 4.97, "spin_orbit_coupling_included": false, "bare_ionisation_energy_eV": 8.23, "bare_electron_affinity_eV": 2.44}, "fit": "4 cells of Si₃N₄(10-10) on 4 of AlAs(110), with [1-21-3] along [1-10], in 90.8 Å² and 240 atoms; the film is strained by +4.5% and −1.5% in the plane and −0.7% along its normal", "values": {"valence_offset_eV": -0.74, "conduction_offset_eV": 3.07, "work_of_separation_J_per_m2": 1.76, "shortest_distance_across_A": 1.85, "interface_dipole_eV": 1.75, "alignment": "straddling (type I), with the lower conduction edge in AlAs and the higher valence edge in AlAs"}, "standard_errors": {}, "definitions": {"valence_offset_eV": "The film's valence edge less the substrate's.", "conduction_offset_eV": "The film's conduction edge less the substrate's.", "work_of_separation_J_per_m2": "The energy to part the interface into two relaxed slabs, with the film still strained.", "shortest_distance_across_A": "The shortest distance between an atom of the substrate and one of the film.", "interface_dipole_eV": "How far joining raises the film's levels against the substrate's, from where a common vacuum level puts them."}, "search": ["the learned potential PET-MAD, with D3's dispersion, relaxed 32 placings, and has a work of separation of 1.65 J/m² for this one", "AlAs ends, before relaxing and in one cell of its face, in AlAs, AlAs at 2.0 Å", "Si₃N₄ ends, before relaxing and in one cell of its face, in Si, N₃ at 0.6 Å, Si at 1.1 Å, Si at 1.5 Å"], "other_endings": [], "bonding": "shortest distance across 1.85 Å (N–Al, the film's atom first); contacts within 1.17 times their covalent radii and 0.7 Å of both atoms' shortest: N–Al 3.3 per nm² at 1.85–1.89 Å, N–As 1.1 per nm² at 1.95 Å, Si–As 2.2 per nm² at 2.33–2.41 Å, Si–Al 2.2 per nm² at 2.40–2.42 Å", "structure": {"cell_A": [[-8.015, 0.0, 0.0], [-4.007, -11.334, 0.0], [0.0, 0.0, 50.4]], "symbols": "Al As Al As Al As Al As Al As Al As Al As Al As Al As Al As Al As Al As Al As Al As Al As Al As Al As Al As Al As Al As Al As Al As Al As Al As Al As Al As Al As Al As Al As Al As Al As Al As Al As Al As Al As Al As Si N N N Si Si N N Si Si N N N Si Si N N N Si Si N N Si Si N N N Si Si N N N Si Si N N Si Si N N N Si Si N N N Si Si N N Si Si N N N Si Si N N N Si Si N N Si Si N N N Si Si N N N Si Si N N Si Si N N N Si Si N N N Si Si N N Si Si N N N Si Si N N N Si Si N N Si Si N N N Si Si N N N Si Si N N Si Si N N N Si Si N N N Si Si N N Si Si N N N Si Si N N N Si Si N N Si Si N N N Si Si N N N Si Si N N Si Si N N N Si", "substrate_atoms": 72, "positions_from_the_learned_potential_A": [[-8.02, -6.1, 7.89], [-6.01, -1.59, 7.21], [-6.01, -2.82, 9.34], [-8.02, -4.24, 9.45], [-8.01, -5.68, 11.45], [-6.01, -1.44, 11.41], [-6.01, -2.83, 13.44], [-8.01, -4.25, 13.44], [-8.01, -5.67, 15.44], [-6.01, -1.42, 15.44], [-6.01, -2.83, 17.44], [-8.01, -4.25, 17.44], [-8.02, -5.72, 19.36], [-6.02, -1.5, 19.6], [-6.13, -2.99, 21.69], [-8.23, -4.35, 21.37], [-7.29, -6.36, 24.5], [-6.16, -1.49, 23.7], [-4.01, -6.1, 7.89], [-2.01, -1.59, 7.21], [-2.0, -2.82, 9.34], [-4.01, -4.24, 9.45], [-4.01, -5.68, 11.45], [-2.0, -1.44, 11.41], [-2.0, -2.83, 13.44], [-4.01, -4.25, 13.44], [-4.01, -5.67, 15.44], [-2.0, -1.42, 15.44], [-2.0, -2.83, 17.44], [-4.01, -4.25, 17.44], [-4.08, -5.72, 19.36], [-1.96, -1.3, 19.39], [-2.13, -2.78, 21.28], [-4.08, -4.17, 21.21], [-3.4, -5.42, 23.11], [-2.29, -1.34, 23.21], [-4.01, -0.43, 7.89], [-6.01, -7.25, 7.21], [-6.01, -8.49, 9.34], [-8.02, -9.91, 9.45], [-4.01, -0.01, 11.45], [-6.01, -7.11, 11.41], [-6.01, -8.5, 13.44], [-8.01, -9.92, 13.44], [-8.01, -11.33, 15.44], [-6.01, -7.08, 15.44], [-6.01, -8.5, 17.44], [-8.01, -9.92, 17.44], [-8.03, -11.3, 19.55], [-6.05, -7.16, 19.5], [-5.8, -8.57, 21.55], [-7.92, -9.88, 21.67], [-8.35, -11.17, 23.81], [-5.18, -7.09, 23.38], [-8.02, -0.43, 7.89], [-10.02, -7.25, 7.21], [-10.02, -8.49, 9.34], [-4.01, -9.91, 9.45], [-8.01, -0.01, 11.45], [-10.02, -7.11, 11.41], [-10.02, -8.5, 13.44], [-4.01, -9.92, 13.44], [-4.01, -11.33, 15.44], [-10.02, -7.08, 15.44], [-10.02, -8.5, 17.44], [-4.01, -9.92, 17.44], [-11.92, -11.3, 19.46], [-10.05, -7.05, 19.34], [-9.7, -8.28, 21.38], [-3.73, -9.85, 21.44], [-4.25, -11.29, 23.35], [-9.04, -6.24, 22.76], [-2.86, -6.49, 42.67], [-7.13, -6.4, 43.12], [-9.8, -5.28, 43.19], [-5.42, -8.73, 42.48], [-5.83, -6.97, 42.29], [-8.37, -5.82, 42.28], [-9.4, -7.05, 41.31], [-6.21, -6.85, 40.59], [-6.78, -8.24, 39.73], [-9.54, -7.03, 39.52], [-9.82, -5.33, 39.11], [-5.49, -8.75, 38.72], [-8.1, -7.66, 38.77], [-4.25, -7.6, 38.3], [-7.86, -7.72, 37.04], [-3.06, -4.83, 36.58], [-6.63, -6.58, 36.56], [-9.34, -7.14, 36.35], [-9.6, -5.44, 35.91], [-5.33, -7.11, 35.54], [-5.86, -8.52, 34.62], [-9.76, -5.39, 34.19], [-10.29, -6.8, 33.27], [-6.02, -8.47, 32.9], [-6.28, -6.77, 32.46], [-8.99, -7.33, 32.25], [-4.55, -9.08, 32.23], [-7.76, -6.19, 31.76], [-3.36, -6.31, 30.51], [-7.58, -6.24, 30.06], [-2.12, -5.16, 30.01], [-5.85, -8.56, 29.84], [-6.1, -6.86, 29.42], [-8.83, -5.7, 29.0], [-9.37, -7.11, 28.08], [-6.3, -6.8, 27.73], [-6.79, -8.22, 26.82], [-9.4, -7.09, 26.34], [-9.64, -5.39, 25.93], [-5.34, -8.82, 26.08], [-7.92, -7.64, 25.69], [-4.23, -7.63, 25.5], [-1.86, -3.66, 42.67], [-6.13, -3.57, 43.12], [-8.8, -2.45, 43.19], [-4.42, -5.89, 42.48], [-4.83, -4.14, 42.29], [-7.37, -2.99, 42.28], [-8.4, -4.22, 41.31], [-5.21, -4.02, 40.59], [-5.78, -5.41, 39.73], [-8.53, -4.2, 39.52], [-8.82, -2.5, 39.11], [-4.48, -5.92, 38.72], [-7.1, -4.83, 38.77], [-3.25, -4.77, 38.3], [-6.86, -4.89, 37.04], [-2.06, -2.0, 36.58], [-5.63, -3.74, 36.56], [-8.34, -4.31, 36.35], [-8.6, -2.61, 35.91], [-4.33, -4.28, 35.54], [-4.86, -5.68, 34.62], [-8.76, -2.56, 34.19], [-9.29, -3.97, 33.27], [-5.02, -5.64, 32.9], [-5.28, -3.94, 32.46], [-7.99, -4.5, 32.25], [-3.55, -6.25, 32.23], [-6.76, -3.35, 31.76], [-2.35, -3.47, 30.51], [-6.56, -3.41, 30.06], [-1.12, -2.32, 30.01], [-4.83, -5.71, 29.82], [-5.1, -4.01, 29.38], [-7.82, -2.87, 29.02], [-8.33, -4.27, 28.09], [-5.32, -3.92, 27.66], [-5.76, -5.39, 26.82], [-8.37, -4.27, 26.35], [-8.65, -2.58, 25.91], [-4.3, -5.99, 26.12], [-6.95, -4.94, 25.66], [-3.18, -4.82, 25.43], [-0.86, -0.82, 42.67], [-5.13, -0.74, 43.12], [-11.8, -10.95, 43.19], [-3.42, -3.06, 42.48], [-3.83, -1.31, 42.29], [-6.37, -0.16, 42.28], [-7.39, -1.38, 41.31], [-4.21, -1.19, 40.59], [-4.78, -2.58, 39.73], [-7.53, -1.36, 39.52], [-11.83, -11.0, 39.11], [-3.48, -3.09, 38.72], [-6.1, -1.99, 38.77], [-2.25, -1.94, 38.3], [-5.86, -2.06, 37.04], [-5.06, -10.5, 36.58], [-4.63, -0.91, 36.56], [-7.34, -1.47, 36.35], [-11.61, -11.11, 35.91], [-3.32, -1.44, 35.54], [-3.86, -2.85, 34.62], [-11.77, -11.06, 34.19], [-8.29, -1.13, 33.27], [-4.02, -2.8, 32.9], [-4.28, -1.11, 32.46], [-6.99, -1.67, 32.25], [-2.55, -3.42, 32.23], [-5.75, -0.52, 31.76], [-1.35, -0.64, 30.51], [-5.56, -0.57, 30.05], [-4.12, -10.82, 29.99], [-3.83, -2.89, 29.81], [-4.1, -1.2, 29.37], [-6.81, -0.01, 28.98], [-7.33, -1.45, 28.09], [-4.32, -1.13, 27.65], [-4.78, -2.54, 26.69], [-7.42, -1.43, 26.37], [-11.59, -11.07, 25.95], [-3.37, -3.11, 25.89], [-6.0, -2.0, 25.58], [-2.15, -1.96, 25.44], [-3.86, -9.32, 42.67], [-8.13, -9.24, 43.12], [-10.8, -8.11, 43.19], [-2.41, -0.22, 42.48], [-6.84, -9.81, 42.29], [-9.37, -8.66, 42.28], [-10.4, -9.88, 41.31], [-7.21, -9.69, 40.59], [-7.78, -11.08, 39.73], [-10.54, -9.86, 39.52], [-10.82, -8.16, 39.11], [-2.48, -0.25, 38.72], [-9.1, -10.49, 38.77], [-5.25, -10.44, 38.3], [-8.87, -10.56, 37.04], [-4.06, -7.66, 36.58], [-7.63, -9.41, 36.56], [-10.34, -9.97, 36.35], [-10.6, -8.28, 35.91], [-6.33, -9.94, 35.54], [-2.85, -0.02, 34.62], [-10.76, -8.23, 34.19], [-11.3, -9.63, 33.27], [-7.02, -11.3, 32.9], [-7.28, -9.61, 32.46], [-9.99, -10.17, 32.25], [-1.54, -0.58, 32.23], [-8.76, -9.02, 31.76], [-4.36, -9.14, 30.51], [-8.58, -9.08, 30.06], [-3.13, -8.0, 30.0], [-2.83, -0.06, 29.81], [-7.11, -9.7, 29.41], [-9.83, -8.53, 28.99], [-10.29, -9.94, 28.02], [-7.33, -9.63, 27.71], [-7.74, -11.06, 26.78], [-10.29, -9.93, 26.26], [-10.64, -8.24, 25.78], [-2.29, -0.3, 26.03], [-8.82, -10.54, 25.55], [-5.13, -10.44, 25.48]], "relaxed_positions_A": [[-8.02, -6.1, 7.89], [-6.01, -1.59, 7.21], [-6.01, -2.82, 9.34], [-8.02, -4.24, 9.45], [-8.01, -5.68, 11.45], [-6.01, -1.44, 11.41], [-6.01, -2.83, 13.44], [-8.01, -4.25, 13.44], [-8.01, -5.67, 15.44], [-6.01, -1.42, 15.44], [-6.01, -2.83, 17.44], [-8.01, -4.25, 17.44], [-8.02, -5.71, 19.37], [-6.02, -1.51, 19.6], [-6.14, -2.97, 21.72], [-8.23, -4.35, 21.38], [-7.3, -6.33, 24.56], [-6.18, -1.46, 23.76], [-4.01, -6.1, 7.89], [-2.01, -1.59, 7.21], [-2.0, -2.82, 9.34], [-4.01, -4.24, 9.45], [-4.01, -5.68, 11.45], [-2.0, -1.44, 11.41], [-2.0, -2.83, 13.44], [-4.01, -4.25, 13.44], [-4.01, -5.67, 15.44], [-2.0, -1.42, 15.44], [-2.0, -2.83, 17.44], [-4.01, -4.25, 17.44], [-4.09, -5.72, 19.37], [-1.96, -1.31, 19.38], [-2.14, -2.78, 21.29], [-4.09, -4.16, 21.2], [-3.41, -5.4, 23.11], [-2.34, -1.35, 23.22], [-4.01, -0.43, 7.89], [-6.01, -7.25, 7.21], [-6.01, -8.49, 9.34], [-8.02, -9.91, 9.45], [-4.01, -0.01, 11.45], [-6.01, -7.11, 11.41], [-6.01, -8.5, 13.44], [-8.01, -9.92, 13.44], [-8.01, -11.33, 15.44], [-6.01, -7.08, 15.44], [-6.01, -8.5, 17.44], [-8.01, -9.92, 17.44], [-8.04, -11.31, 19.57], [-6.05, -7.17, 19.51], [-5.8, -8.57, 21.57], [-7.92, -9.9, 21.69], [-8.36, -11.15, 23.88], [-5.19, -7.08, 23.4], [-8.02, -0.43, 7.89], [-10.02, -7.25, 7.21], [-10.02, -8.49, 9.34], [-4.01, -9.91, 9.45], [-8.01, -0.01, 11.45], [-10.02, -7.11, 11.41], [-10.02, -8.5, 13.44], [-4.01, -9.92, 13.44], [-4.01, -11.33, 15.44], [-10.02, -7.08, 15.44], [-10.02, -8.5, 17.44], [-4.01, -9.92, 17.44], [-11.92, -11.3, 19.46], [-10.05, -7.05, 19.35], [-9.69, -8.28, 21.39], [-3.71, -9.84, 21.42], [-4.32, -11.26, 23.32], [-9.05, -6.24, 22.77], [-2.84, -6.48, 42.72], [-7.11, -6.39, 43.18], [-9.78, -5.27, 43.24], [-5.4, -8.72, 42.54], [-5.82, -6.96, 42.35], [-8.35, -5.81, 42.34], [-9.38, -7.04, 41.37], [-6.19, -6.84, 40.64], [-6.76, -8.23, 39.78], [-9.52, -7.02, 39.57], [-9.8, -5.32, 39.17], [-5.47, -8.74, 38.77], [-8.08, -7.65, 38.83], [-4.23, -7.59, 38.36], [-7.85, -7.71, 37.1], [-3.04, -4.82, 36.64], [-6.61, -6.57, 36.61], [-9.32, -7.13, 36.4], [-9.59, -5.43, 35.97], [-5.31, -7.1, 35.6], [-5.84, -8.51, 34.68], [-9.75, -5.38, 34.24], [-10.28, -6.79, 33.32], [-6.0, -8.46, 32.95], [-6.26, -6.76, 32.52], [-8.97, -7.32, 32.31], [-4.53, -9.07, 32.28], [-7.74, -6.18, 31.82], [-3.34, -6.3, 30.57], [-7.56, -6.24, 30.11], [-2.11, -5.15, 30.07], [-5.83, -8.55, 29.9], [-6.09, -6.85, 29.47], [-8.82, -5.69, 29.05], [-9.36, -7.1, 28.13], [-6.28, -6.8, 27.77], [-6.78, -8.22, 26.86], [-9.4, -7.08, 26.39], [-9.64, -5.37, 25.96], [-5.34, -8.82, 26.09], [-7.91, -7.62, 25.73], [-4.22, -7.62, 25.54], [-1.84, -3.65, 42.72], [-6.11, -3.56, 43.18], [-8.78, -2.44, 43.24], [-4.4, -5.88, 42.54], [-4.82, -4.13, 42.35], [-7.35, -2.98, 42.34], [-8.38, -4.21, 41.37], [-5.19, -4.01, 40.64], [-5.76, -5.4, 39.78], [-8.52, -4.19, 39.57], [-8.8, -2.49, 39.17], [-4.47, -5.91, 38.77], [-7.08, -4.82, 38.83], [-3.23, -4.76, 38.36], [-6.85, -4.88, 37.1], [-2.04, -1.99, 36.64], [-5.61, -3.73, 36.61], [-8.32, -4.3, 36.4], [-8.58, -2.6, 35.97], [-4.31, -4.27, 35.6], [-4.84, -5.67, 34.68], [-8.74, -2.55, 34.24], [-9.28, -3.96, 33.32], [-5.0, -5.63, 32.95], [-5.26, -3.93, 32.52], [-7.97, -4.49, 32.31], [-3.53, -6.24, 32.28], [-6.74, -3.34, 31.82], [-2.34, -3.46, 30.57], [-6.55, -3.4, 30.11], [-1.1, -2.32, 30.08], [-4.82, -5.7, 29.87], [-5.08, -4.0, 29.43], [-7.81, -2.86, 29.07], [-8.32, -4.26, 28.14], [-5.3, -3.91, 27.71], [-5.75, -5.38, 26.86], [-8.37, -4.26, 26.4], [-8.65, -2.57, 25.96], [-4.3, -5.98, 26.14], [-6.94, -4.92, 25.71], [-3.18, -4.8, 25.42], [-0.84, -0.81, 42.72], [-5.11, -0.73, 43.18], [-11.79, -10.94, 43.24], [-3.4, -3.05, 42.54], [-3.81, -1.3, 42.35], [-6.35, -0.15, 42.34], [-7.38, -1.37, 41.37], [-4.19, -1.18, 40.64], [-4.76, -2.57, 39.78], [-7.52, -1.35, 39.57], [-11.81, -10.99, 39.17], [-3.47, -3.08, 38.77], [-6.08, -1.98, 38.83], [-2.23, -1.93, 38.36], [-5.84, -2.05, 37.1], [-5.05, -10.49, 36.64], [-4.61, -0.9, 36.61], [-7.32, -1.46, 36.4], [-11.59, -11.1, 35.97], [-3.31, -1.43, 35.6], [-3.84, -2.84, 34.68], [-11.75, -11.05, 34.24], [-8.27, -1.12, 33.32], [-4.0, -2.79, 32.95], [-4.26, -1.1, 32.52], [-6.97, -1.66, 32.31], [-2.53, -3.41, 32.28], [-5.74, -0.51, 31.82], [-1.34, -0.63, 30.57], [-5.55, -0.56, 30.1], [-4.1, -10.81, 30.05], [-3.81, -2.87, 29.86], [-4.09, -1.19, 29.42], [-6.8, -0.0, 29.03], [-7.31, -1.45, 28.15], [-4.29, -1.13, 27.7], [-4.77, -2.53, 26.74], [-7.42, -1.41, 26.43], [-11.6, -11.06, 26.04], [-3.37, -3.1, 25.91], [-6.0, -1.99, 25.63], [-2.15, -1.95, 25.47], [-3.85, -9.31, 42.72], [-8.11, -9.23, 43.18], [-10.79, -8.1, 43.24], [-2.4, -0.21, 42.54], [-6.82, -9.8, 42.35], [-9.36, -8.65, 42.34], [-10.38, -9.87, 41.37], [-7.2, -9.68, 40.64], [-7.76, -11.07, 39.78], [-10.52, -9.85, 39.57], [-10.81, -8.15, 39.17], [-2.46, -0.24, 38.77], [-9.09, -10.48, 38.83], [-5.24, -10.43, 38.36], [-8.85, -10.55, 37.1], [-4.04, -7.65, 36.64], [-7.62, -9.4, 36.61], [-10.33, -9.96, 36.4], [-10.59, -8.27, 35.97], [-6.31, -9.93, 35.6], [-2.84, -0.01, 34.68], [-10.75, -8.22, 34.24], [-11.28, -9.62, 33.32], [-7.0, -11.29, 32.95], [-7.27, -9.6, 32.52], [-9.98, -10.16, 32.31], [-1.53, -0.57, 32.28], [-8.74, -9.01, 31.82], [-4.34, -9.13, 30.57], [-8.56, -9.06, 30.11], [-3.11, -7.99, 30.06], [-2.82, -0.05, 29.86], [-7.09, -9.69, 29.46], [-9.81, -8.52, 29.05], [-10.28, -9.92, 28.09], [-7.31, -9.62, 27.75], [-7.73, -11.04, 26.83], [-10.3, -9.93, 26.33], [-10.64, -8.23, 25.83], [-2.29, -0.28, 26.03], [-8.83, -10.52, 25.6], [-5.1, -10.44, 25.46]], "largest_force_eV_per_A": 0.04}, "notes_on_the_results": {"warnings": ["The joined cell has rearranged, moving an atom of Al in AlAs by 1.5 Å, and another search could end elsewhere."]}, "run_times": ["structure search with the learned potential PET-MAD and D3 (240 atoms): 855 s on 16 vCPUs (AMD EPYC).", "r²SCAN+rVV10 potentials and edges of a bulk crystal in our DFT code, 2 runs (2 to 14 atoms): 4 to 7 s each on 16 vCPUs (AMD EPYC).", "HSE06 band edges of a bulk crystal in our DFT code, 2 runs (2 to 14 atoms): 6 to 12 s each on 16 vCPUs (AMD EPYC).", "r²SCAN+rVV10 relaxation of a slab in our DFT code, 3 runs (72 to 240 atoms): 23 to 570 s each on 16 vCPUs (AMD EPYC).", "r²SCAN+rVV10 single point of a slab in our DFT code, 3 runs (72 to 240 atoms): 34 to 235 s each on 16 vCPUs (AMD EPYC)."]}